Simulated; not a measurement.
{"reaction": "SnCl4 + SiH2 → Sn(SiH2Cl)Cl3", "what": "Insertion in the gas: SiH2 inserts into the Sn–Cl bond.", "about": "One reaction of two uncharged molecules in the gas. The first is a precursor for atomic layer or chemical vapour deposition, a fragment of one or the product of its earlier exchanges, and the other a co-reactant, etchant, by-product or radical that it may meet. Such reactions run where doses overlap, and are only analogues of those on a surface. The reaction was listed by rule, so the same pair may react faster in another way, and its molecules may never have been made. Each is taken as a monomer, though some, such as BH3 and many of Al's, dimerise. Formulas show which atoms are joined, and no multiple bonds.", "method": {"program": "PySCF 2.15.1, in Gaussian basis sets with density fitting. Elements beyond Kr have scalar-relativistic core potentials, and lighter ones no relativity.", "search": "The learned potential OrbMol-v2 searched each molecule's shapes, conformers and spins. It sought the path from random guesses with the bonds half made, and by drawing the free molecules together, and followed each saddle down on both sides. Isomers of one complex are taken to interconvert freely.", "structures": "The lowest few forms of each molecule and the lowest path's saddles were relaxed in ωB97X-D3(BJ), in def2-TZVP with def2-SVP on C and H. So were that path's intermediates, and the reactants' complex and the deepest one where the potential binds them by over 34 kJ/mol, in one whole spin. That functional also gave the harmonic vibrations (by finite differences), the dipoles, the Mayer bond orders and the Hirshfeld charges, whose free atoms are spherical, spin-restricted Hartree–Fock ones.", "energies": "Single points on those structures in def2-TZVPD, with no counterpoise correction. ωB97M-V is the main method, and each molecule has the spin that is lowest in it. Open shells are unrestricted, and so is a singlet saddle, pair's complex or molecule with a partly filled d shell, where ωB97X-D3(BJ) finds that lower. Those states were tested for stability only in that functional, from which the others start. The d⁰ molecules of Cr, Ru and Os were tested too, unless a doubt says otherwise, but are taken as open shells only where all four functionals prefer that by 8 kJ/mol or more, since exact exchange favours it. Other singlet molecules are restricted and untested. r²SCAN has no exact exchange, and usually puts barriers too low. Spin–orbit coupling is left out, but for the levels of free O, OH and halogen atoms, which are from separate first-order PBE0 runs in our DFT code.", "CCSD(T)": "On restricted Hartree–Fock orbitals with a frozen core, in def2-TZVPP, plus MP2's change on going to def2-QZVPP. It isn't extrapolated to a complete basis. Transition metals' outer s and p shells, and the d shells of Ga to Br and In to I, are correlated in these valence bases with no counterpoise correction, which overbinds their saddles and complexes (by up to 26 kJ/mol, or 39%, in a few tests in MP2).", "thermal_terms": "Ideal gases at 1 bar, of rigid rotors with unscaled harmonic vibrations, each in one conformer. The entropy of modes under about 100 cm⁻¹ is damped by Grimme's formula. All the methods share these terms.", "rates": "Transition-state theory from the free reactants over each saddle, with Eckart's tunnelling. That is in series with their meeting, as hard spheres 5 Å across, and with the products' parting, by detailed balance with such a meeting (or for a single product, with its falling apart at kT/h). They're forward rates, in the limit of high pressure, with any complex in a steady state. An error of 10 kJ/mol changes one eightfold at 300 °C. The shared entropies' error can be tenfold too, and isn't in the spread."}, "known_errors": ["Against measurements on small molecules, ωB97M-V missed three of our five marks. Its reaction enthalpies are off by 7 kJ/mol on average (8%) in 27 cases with no transition metal, which passed, and by 20 (24%) in 14 with one, which missed. Its 16 rates of abstraction are off threefold on average, which passed. Its 12 other rates are off twentyfold, and their changes between like cases by 106%, which missed. The worst are its only two of transition metals: Ti(NMe2)4 with NH3 is ten million times too slow, for no known reason, and Fe(CO)4 with H2, which changes spin, 20,000 times too fast. Its 20 activation energies are off by 7 kJ/mol (42%), which missed. In that order CCSD(T), which lacks that Ti case, is off by 6%, 16%, elevenfold, eightfold and 21%. Four more cases have no calculated rate. Nearly all the rates are of silanes and germanes, and none is of Mo, W, Ru, Rh or Ir, nor of an exchange between centres, a silylation, an addition to an oxo or a transfer of O.", "In 47 random cases with a rate, most of them small, a separate search from other random starts gave one over ten times higher in 1 (2%), by 300,000 times, and over ten times lower in 2.", "DFT refines only the potential's lowest saddle for a stage, unless that fails. "], "molecules": {"SnCl4": {"spin": "singlet", "reacting_bonds": ["Sn–Cl 2.28 Å, order 1.04"], "charges_e": ["Sn +0.56"], "dipole_D": 0.02, "symmetry_number": 12}, "SiH2": {"spin": "singlet", "dipole_D": 0.27, "symmetry_number": 2}, "Sn(SiH2Cl)Cl3": {"spin": "singlet", "reacting_bonds": ["Sn–Si 2.53 Å, order 0.86", "Si–Cl 2.04 Å, order 1.18"], "charges_e": ["Sn +0.44", "Si +0.28"], "dipole_D": 3.46, "symmetry_number": 1}}, "the_parted_bond_in_the_product": "Sn–Cl 3.67 Å, order 0.03", "reaction_enthalpy_at_298_K_kJ_mol": {"ωB97M-V": -268.5, "PW6B95-D3(BJ)": -281.4, "PBE0-D3(BJ)": -293.3, "r²SCAN-D4": -296.4, "CCSD(T)": -267.6, "range": "28.8 kJ/mol, 10% of their mean size", "signs": "agree"}, "of_which_zero_point_kJ_mol": 16.5, "reaction_entropy_at_298_K_J_mol_K": -134.3, "ωB97M-V_reaction_free_energy_at_1_bar_kJ_mol": {"100 °C": -217.7, "200 °C": -203.1, "300 °C": -188.5, "400 °C": -173.9}, "paths": [{"whole_spin": "singlet", "tries": 64, "path": "The lowest found. A lower one may exist.", "stages": [{"no_saddle_in_DFT": "On the potential the free reactants can fall together into the product with no barrier. ωB97X-D3(BJ) single points at 23 places on that approach, from +1 to -312 kJ/mol over those molecules in their lowest spins, rise by 6 kJ/mol, so there may be a barrier of up to about that, but a search from their top found no saddle of this reaction."}]}], "rates": {"no_saddle": "The methods enter only by the reaction's free energy, so their agreement says nothing of the rate's error.", "°C": [100, 200, 300, 400], "log10_rate_constant_cm3_per_molecule_and_s": {"hard spheres": [-9.4, -9.3, -9.3, -9.2]}, "ωB97M-V_log10_chance_per_collision": [0.0, 0.0, 0.0, 0.0], "ωB97M-V_limited_at_300_°C_by": "the reactants' meeting, so this is only a ceiling, and the need to line up can make the real rate far lower"}, "doubts": ["A single product has to lose its energy in collisions, so at a reactor's low pressure the rate can be far lower, or the product may fall apart in another way.", "Some of these results are doubtful; see the notes after them."], "notes_on_the_results": {"doubts": ["A stage of the singlet path has no saddle in DFT, and its rate takes that stage to be no bottleneck."]}, "run_times": ["search over shapes, conformers and spins, with the learned potential OrbMol-v2, 3 runs (3 to 8 atoms): 13 to 26 s each on 4 vCPUs (AMD EPYC, Intel Xeon).", "ωB97X-D3(BJ) relaxations and vibrations, and single points in four functionals, in PySCF, 2 runs (5 to 8 atoms): 148 to 390 s each on 8 vCPUs (Intel Xeon).", "ωB97X-D3(BJ) relaxations and vibrations, and single points in four functionals, in PySCF (3 atoms): 13 s on 4 vCPUs (AMD EPYC).", "search for a reaction's path, with the learned potential OrbMol-v2 (8 atoms): 167 s on 16 vCPUs (AMD EPYC).", "ωB97X-D3(BJ) single points along a path, and a saddle search from its top, in PySCF (8 atoms): 1,383 s on 8 vCPUs (Intel Xeon).", "ωB97X-D3(BJ) relaxation of a complex, its vibrations, and single points in four functionals, in PySCF (8 atoms): 688 s on 8 vCPUs (Intel Xeon).", "CCSD(T) in a triple-zeta basis, and MP2 in that and a quadruple-zeta one, in PySCF (5 atoms): 290 s on 8 vCPUs (AMD EPYC).", "CCSD(T) in a triple-zeta basis, and MP2 in that and a quadruple-zeta one, in PySCF (3 atoms): 7 s on 4 vCPUs (AMD EPYC).", "CCSD(T) in a triple-zeta basis, and MP2 in that and a quadruple-zeta one, in PySCF (8 atoms): 868 s on 16 vCPUs (AMD EPYC)."]}